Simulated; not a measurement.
{"material": "Fm-3m ZrN(100) on Cmc2₁ Cs₂S₃(110)", "family": "metals on semiconductors and insulators", "design": {"substrate": "Cs2S3", "film": "ZrN", "fit": 1}, "method": "One abrupt interface between two stoichiometric slabs in vacuum, at 0 K, with the film strained to the substrate. Indices are on the axes of each space group's standard setting. Each crystal was relaxed beforehand in r²SCAN+rVV10 in VASP. The learned potential PET-MAD ranked its faces and endings, and with D3 chose the arrangement, and but for magnetic metals and some other magnets set the film's thinning and inner displacements and each slab's far face, which DFT holds as they are. r²SCAN+rVV10 in our DFT code (PAW, 480 eV, dipole correction) relaxed up to 6 Å on each side of the interface, and the same atoms of each slab alone, for up to three pairs of endings. The values are those of the pair with the highest work of separation less the cost of its two cuts, which is the potential's less what the bare slabs gain in DFT. Band edges are those of the unstrained bulk crystals in HSE06, plus any spin–orbit shift from r²SCAN in VASP, lined up by the atoms' potentials in each slab's middle, and followed to the interface along any field there.", "check_against_measurements": {"summary": "The barriers were compared with published measurements on 249 pairs, whatever face was measured and with a pair's two barriers related by its measured gap, and were 0.45 eV off for electrons and 0.53 for holes (root mean square), with the largest misses on wide gaps. Their differences between two substrates under one metal beat predicting none, though for electrons only narrowly without the gaps of over 5 eV, but those between two metals on one substrate didn't: they were 0.44 eV off against 0.38, though 70% of those measured at 0.2 eV or more had the right sign. The works were compared with those of 62 pairs, mostly from liquid drops on ceramics or glass and then raised by 28% (the median by which the solid metals' calculated surface energies exceed their liquids' measured surface tensions), and were 0.76 J/m² too high on average, most of all on nitrides, SiC and diamond, and their differences were worse than predicting none (1.04 against 0.54 J/m²). The dipole is unchecked. Where two metals' barriers were calculated to differ by 0.65 eV or more, the measured difference was typically a third of that, so a ranking of metals is the calculation's, and may not hold in real contacts. The 25 electron barriers that were calculated at 0.6 eV or less, with 1.5 eV or more for holes, were 0.5 eV too low on average. About a fifth of the library was added after this comparison: most of its magnets, ordered alloys and semimetals, every crystal of over 24 atoms, and those with Pr, Nd or a noble gas. Eleven electron barriers with those metals, seven of them Cr's, were then 0.77 eV off, or 0.43 without Cr on BN, which was 2.2 eV too low. Three more were stopped unfinished.", "properties": {"electron barrier": {"bar": "missed, with an error in a change of substrate of 0.63 eV, against a bar of 0.40 and 1.31 for predicting no change", "least_change_taken_as_resolved": "0.65 eV"}, "hole barrier": {"bar": "missed, with an error in a change of substrate of 0.80 eV, against a bar of 0.40 and 1.71 for predicting no change", "least_change_taken_as_resolved": "0.8 eV"}}, "failed": {"a barrier's change between two metals on one substrate": "an error of 0.44 eV, against a bar of 0.40 and 0.38 for predicting no change", "work of separation": "an error in a change of 1.04 J/m², against a bar of 0.45 and 0.54 for predicting no change"}}, "known_limit": "Against measurements of liquid metals on crystals with a gap, this method's works of separation did worse than predicting no change. They are those of ideal, clean faces, and can be many times the measured ones, above all on diamond, SiC and nitrides.", "warnings": ["Nothing tests how far the two crystals would react in time, or whether this interface could be grown. Other faces, endings or oxygen contents can give very different values."], "caution": "Some of these results are doubtful; see the notes after them.", "substrate": {"formula": "Cs2S3", "space_group": "Cmc2_1", "lattice_lengths_A": [7.67, 10.953, 7.985], "face": "(110)", "cells_in_the_ending": 1, "outer_planes_before_relaxing": "CsS, S at 1.4 Å, Cs at 2.1 Å, S at 2.4 Å", "on_the_relaxed_bare_face": "each element's outermost atom lies at a depth of 0.0 Å for Cs and 0.0 Å for S", "hse06_gap_eV": 2.42, "r2scan_rvv10_gap_without_spin_orbit_coupling_eV": 1.62, "spin_orbit_coupling_included": true, "bare_ionisation_energy_eV": 3.89, "bare_electron_affinity_eV": 1.47}, "film": {"formula": "ZrN", "space_group": "Fm-3m", "lattice_lengths_A": [4.58, 4.58, 4.58], "face": "(100)", "cells_in_the_ending": 1, "outer_planes_before_relaxing": "ZrN, ZrN at 2.3 Å", "on_the_relaxed_bare_face": "each element's outermost atom lies at a depth of 0.0 Å for N and 0.2 Å for Zr", "note": "The lattice lengths are the unstrained crystal's, and the bare levels the strained film's.", "bare_work_function_eV": 2.22}, "fit": "10 cells of ZrN(100) on 2 of Cs₂S₃(110), with [011] along [1-10], in 106.8 Å² and 180 atoms; the film is strained by +3.2% and −1.4% in the plane and −0.1% along its normal", "values": {"electron_barrier_eV": 0.37, "hole_barrier_eV": 2.05, "work_of_separation_J_per_m2": 0.43, "shortest_distance_across_A": 2.7, "interface_dipole_eV": 0.38}, "standard_errors": {"electron_barrier_eV": 0.2, "hole_barrier_eV": 0.2, "interface_dipole_eV": 0.2}, "definitions": {"electron_barrier_eV": "The substrate's conduction edge less the Fermi level.", "hole_barrier_eV": "The Fermi level less the substrate's valence edge.", "work_of_separation_J_per_m2": "The energy to part the interface into two relaxed slabs, with the film still strained.", "shortest_distance_across_A": "The shortest distance between an atom of the substrate and one of the film.", "interface_dipole_eV": "How far joining raises the film's levels against the substrate's, from where a common vacuum level puts them.", "standard_errors": "Rough allowances for tied endings, a field in a slab, charge in r²SCAN's bands or a semimetal's gap on the k-mesh. They aren't statistical, and leave out the method's own error."}, "search": ["the learned potential PET-MAD, with D3's dispersion, relaxed 32 placings, and has a work of separation of 0.53 J/m² for this one", "Cs₂S₃ ends, before relaxing and in one cell of its face, in CsS, S at 1.4 Å, Cs at 2.1 Å, S at 2.4 Å", "ZrN ends, before relaxing and in one cell of its face, in ZrN, ZrN at 2.3 Å"], "other_endings": [], "bonding": "shortest distance across 2.70 Å (Zr–S, the film's atom first); contacts within 1.17 times their covalent radii and 0.7 Å of both atoms' shortest: Zr–S 2.8 per nm² at 2.70–2.95 Å, Zr–Cs 4.7 per nm² at 3.21–4.28 Å, N–Cs 3.7 per nm² at 3.40–3.67 Å", "structure": {"cell_A": [[6.686, 0.0, 0.0], [0.0, 15.97, 0.0], [0.0, 0.0, 44.8]], "symbols": "Cs S S Cs S S Cs S S Cs Cs S S Cs S S Cs S S Cs Cs S S Cs S S Cs S S Cs Cs S S Cs S S Cs S S Cs Cs S S Cs S S Cs S S Cs Cs S S Cs S S Cs S S Cs Zr N Zr N Zr N Zr N Zr N Zr N Zr N Zr N Zr N Zr N Zr N Zr N Zr N Zr N Zr N Zr N Zr N Zr N Zr N Zr N Zr N Zr N Zr N Zr N Zr N Zr N Zr N Zr N Zr N Zr N Zr N Zr N Zr N Zr N Zr N Zr N Zr N Zr N Zr N Zr N Zr N Zr N Zr N Zr N Zr N Zr N Zr N Zr N Zr N Zr N Zr N Zr N Zr N Zr N Zr N Zr N Zr N Zr N Zr N Zr N", "substrate_atoms": 60, "positions_from_the_learned_potential_A": [[0.33, 7.78, 6.58], [3.65, 6.79, 6.63], [2.5, 5.6, 7.87], [3.46, 1.89, 8.44], [0.12, 2.61, 8.83], [1.97, 6.73, 9.55], [5.32, 5.74, 9.7], [6.19, 1.47, 10.47], [4.85, 2.65, 11.56], [1.51, 3.95, 11.86], [2.72, 7.94, 12.71], [6.06, 6.64, 13.01], [4.73, 5.49, 14.12], [5.69, 1.72, 14.79], [2.37, 2.65, 15.1], [4.14, 6.64, 15.75], [0.82, 5.72, 16.06], [1.78, 1.49, 16.73], [0.45, 2.65, 17.84], [3.79, 3.95, 18.14], [5.01, 7.94, 18.99], [1.71, 6.6, 19.44], [0.27, 5.57, 20.56], [1.21, 1.75, 21.01], [4.47, 2.66, 21.24], [6.28, 6.86, 22.09], [2.95, 6.12, 22.65], [4.07, 1.56, 22.95], [2.73, 2.72, 24.11], [6.22, 3.96, 23.66], [0.33, 15.76, 6.58], [3.65, 14.78, 6.63], [2.5, 13.59, 7.87], [3.46, 9.88, 8.44], [0.12, 10.6, 8.83], [1.97, 14.71, 9.55], [5.32, 13.72, 9.7], [6.19, 9.46, 10.47], [4.85, 10.63, 11.56], [1.51, 11.93, 11.86], [2.72, 15.93, 12.71], [6.06, 14.62, 13.01], [4.73, 13.47, 14.12], [5.69, 9.71, 14.79], [2.37, 10.63, 15.1], [4.14, 14.62, 15.75], [0.82, 13.7, 16.06], [1.78, 9.48, 16.73], [0.45, 10.63, 17.84], [3.79, 11.93, 18.14], [5.01, 15.93, 18.99], [1.72, 14.54, 19.58], [0.25, 13.59, 20.71], [1.23, 9.69, 21.01], [4.39, 10.78, 21.46], [6.31, 14.9, 22.25], [3.0, 14.08, 22.78], [4.25, 9.44, 23.05], [2.68, 9.99, 24.38], [6.46, 11.91, 23.69], [4.67, 0.48, 38.03], [3.0, 14.85, 38.22], [3.0, 2.08, 35.85], [4.67, 0.48, 35.88], [4.67, 0.48, 33.58], [6.34, 2.08, 33.58], [3.0, 2.08, 31.29], [4.67, 0.48, 31.29], [4.65, 0.48, 29.01], [3.0, 2.08, 28.97], [2.99, 2.07, 26.69], [4.67, 0.47, 26.65], [4.67, 13.26, 38.03], [3.0, 11.66, 38.22], [3.0, 14.85, 35.85], [4.67, 13.26, 35.88], [4.67, 13.26, 33.58], [6.34, 14.85, 33.58], [3.0, 14.85, 31.29], [4.67, 13.26, 31.29], [4.65, 13.26, 29.02], [3.0, 14.85, 28.97], [3.0, 14.84, 26.83], [4.67, 13.24, 26.62], [4.67, 10.06, 38.03], [3.0, 8.47, 38.22], [3.0, 11.66, 35.85], [4.67, 10.06, 35.88], [4.67, 10.06, 33.58], [6.34, 11.66, 33.58], [3.0, 11.66, 31.29], [4.67, 10.06, 31.29], [4.65, 10.05, 29.03], [3.0, 11.65, 28.97], [3.01, 11.63, 26.75], [4.74, 10.06, 26.77], [4.67, 6.87, 38.03], [3.0, 5.27, 38.22], [3.0, 8.46, 35.85], [4.67, 6.87, 35.88], [4.67, 6.87, 33.58], [6.34, 8.46, 33.58], [3.0, 8.46, 31.29], [4.67, 6.87, 31.29], [4.65, 6.88, 29.01], [3.0, 8.47, 28.96], [2.99, 8.49, 26.72], [4.66, 6.87, 26.64], [4.67, 3.67, 38.03], [3.0, 2.08, 38.22], [3.0, 5.27, 35.85], [4.67, 3.67, 35.88], [4.67, 3.67, 33.58], [6.34, 5.27, 33.58], [3.0, 5.27, 31.29], [4.67, 3.67, 31.29], [4.65, 3.66, 29.02], [3.0, 5.27, 28.97], [3.0, 5.27, 26.83], [4.71, 3.68, 26.72], [1.33, 0.48, 38.03], [6.35, 14.85, 38.22], [6.34, 2.08, 35.85], [1.33, 0.48, 35.88], [1.33, 0.48, 33.58], [3.0, 2.08, 33.58], [6.34, 2.08, 31.29], [1.33, 0.48, 31.29], [1.34, 0.48, 29.02], [6.34, 2.07, 28.99], [6.34, 2.06, 26.86], [1.32, 0.47, 26.67], [1.33, 13.26, 38.03], [6.35, 11.66, 38.22], [6.34, 14.85, 35.85], [1.33, 13.26, 35.88], [1.33, 13.26, 33.58], [3.0, 14.85, 33.58], [6.34, 14.85, 31.29], [1.33, 13.26, 31.29], [1.34, 13.25, 29.01], [6.34, 14.85, 28.99], [6.34, 14.86, 26.83], [1.33, 13.24, 26.63], [1.33, 10.06, 38.03], [6.35, 8.47, 38.22], [6.34, 11.66, 35.85], [1.33, 10.06, 35.88], [1.33, 10.06, 33.58], [3.0, 11.66, 33.58], [6.34, 11.66, 31.29], [1.33, 10.06, 31.29], [1.34, 10.05, 29.03], [6.34, 11.65, 29.02], [6.34, 11.66, 26.92], [1.25, 10.07, 26.78], [1.33, 6.87, 38.03], [6.35, 5.27, 38.22], [6.34, 8.46, 35.85], [1.33, 6.87, 35.88], [1.33, 6.87, 33.58], [3.0, 8.46, 33.58], [6.34, 8.46, 31.29], [1.33, 6.87, 31.29], [1.34, 6.88, 29.01], [6.34, 8.47, 28.98], [6.33, 8.46, 26.83], [1.33, 6.87, 26.64], [1.33, 3.67, 38.03], [6.35, 2.08, 38.22], [6.34, 5.27, 35.85], [1.33, 3.67, 35.88], [1.33, 3.67, 33.58], [3.0, 5.27, 33.58], [6.34, 5.27, 31.29], [1.33, 3.67, 31.29], [1.34, 3.66, 29.02], [6.34, 5.27, 29.0], [6.34, 5.29, 26.89], [1.3, 3.69, 26.7]], "relaxed_positions_A": [[0.33, 7.78, 6.58], [3.65, 6.79, 6.63], [2.5, 5.6, 7.87], [3.46, 1.89, 8.44], [0.12, 2.61, 8.83], [1.97, 6.73, 9.55], [5.32, 5.74, 9.7], [6.19, 1.47, 10.47], [4.85, 2.65, 11.56], [1.51, 3.95, 11.86], [2.72, 7.94, 12.71], [6.06, 6.64, 13.01], [4.73, 5.49, 14.12], [5.69, 1.72, 14.79], [2.37, 2.65, 15.1], [4.14, 6.64, 15.75], [0.82, 5.72, 16.06], [1.78, 1.49, 16.73], [0.45, 2.65, 17.84], [3.79, 3.95, 18.14], [5.01, 7.94, 18.99], [1.76, 6.59, 19.41], [0.3, 5.51, 20.44], [1.2, 1.7, 21.06], [4.47, 2.64, 21.2], [6.21, 6.77, 21.93], [2.88, 6.12, 22.7], [4.07, 1.51, 22.9], [2.75, 2.69, 24.11], [6.18, 3.94, 23.7], [0.33, 15.76, 6.58], [3.65, 14.78, 6.63], [2.5, 13.59, 7.87], [3.46, 9.88, 8.44], [0.12, 10.6, 8.83], [1.97, 14.71, 9.55], [5.32, 13.72, 9.7], [6.19, 9.46, 10.47], [4.85, 10.63, 11.56], [1.51, 11.93, 11.86], [2.72, 15.93, 12.71], [6.06, 14.62, 13.01], [4.73, 13.47, 14.12], [5.69, 9.71, 14.79], [2.37, 10.63, 15.1], [4.14, 14.62, 15.75], [0.82, 13.7, 16.06], [1.78, 9.48, 16.73], [0.45, 10.63, 17.84], [3.79, 11.93, 18.14], [5.01, 15.93, 18.99], [1.73, 14.54, 19.46], [0.27, 13.51, 20.56], [1.22, 9.66, 21.04], [4.44, 10.76, 21.35], [6.27, 14.78, 22.08], [2.99, 13.95, 22.67], [4.23, 9.42, 22.97], [2.69, 9.99, 24.37], [6.41, 11.85, 23.73], [4.68, 0.49, 38.04], [3.01, 14.86, 38.23], [3.01, 2.09, 35.86], [4.68, 0.49, 35.89], [4.68, 0.49, 33.59], [6.35, 2.09, 33.59], [3.01, 2.09, 31.3], [4.68, 0.49, 31.3], [4.67, 0.5, 29.04], [3.01, 2.08, 28.99], [3.01, 2.09, 26.74], [4.69, 0.48, 26.72], [4.68, 13.27, 38.04], [3.01, 11.67, 38.23], [3.01, 14.86, 35.86], [4.68, 13.27, 35.89], [4.68, 13.27, 33.59], [6.35, 14.86, 33.59], [3.01, 14.86, 31.3], [4.68, 13.27, 31.3], [4.67, 13.26, 29.04], [3.01, 14.87, 28.99], [3.01, 14.86, 26.86], [4.69, 13.26, 26.65], [4.68, 10.07, 38.04], [3.01, 8.48, 38.23], [3.01, 11.67, 35.86], [4.68, 10.07, 35.89], [4.68, 10.07, 33.59], [6.35, 11.67, 33.59], [3.01, 11.67, 31.3], [4.68, 10.07, 31.3], [4.66, 10.07, 29.06], [3.01, 11.67, 28.98], [3.02, 11.65, 26.79], [4.74, 10.08, 26.8], [4.68, 6.88, 38.04], [3.01, 5.28, 38.23], [3.01, 8.47, 35.86], [4.68, 6.88, 35.89], [4.68, 6.88, 33.59], [6.35, 8.48, 33.59], [3.01, 8.48, 31.3], [4.68, 6.88, 31.3], [4.66, 6.89, 29.04], [3.01, 8.48, 28.97], [3.01, 8.49, 26.76], [4.68, 6.88, 26.68], [4.68, 3.68, 38.04], [3.01, 2.09, 38.23], [3.01, 5.28, 35.86], [4.68, 3.68, 35.89], [4.68, 3.68, 33.59], [6.35, 5.28, 33.59], [3.01, 5.28, 31.3], [4.68, 3.68, 31.3], [4.67, 3.67, 29.05], [3.01, 5.28, 29.0], [3.01, 5.29, 26.86], [4.72, 3.7, 26.75], [1.34, 0.49, 38.04], [6.36, 14.86, 38.23], [6.35, 2.09, 35.86], [1.34, 0.49, 35.89], [1.34, 0.49, 33.59], [3.01, 2.09, 33.59], [6.35, 2.09, 31.3], [1.34, 0.49, 31.3], [1.35, 0.5, 29.05], [6.35, 2.09, 29.01], [6.36, 2.07, 26.89], [1.33, 0.48, 26.73], [1.34, 13.27, 38.04], [6.36, 11.67, 38.23], [6.35, 14.86, 35.86], [1.34, 13.27, 35.89], [1.34, 13.27, 33.59], [3.01, 14.86, 33.59], [6.35, 14.86, 31.3], [1.34, 13.27, 31.3], [1.35, 13.26, 29.04], [6.35, 14.87, 29.0], [6.35, 14.86, 26.86], [1.34, 13.26, 26.66], [1.34, 10.07, 38.04], [6.36, 8.48, 38.23], [6.35, 11.67, 35.86], [1.34, 10.07, 35.89], [1.34, 10.07, 33.59], [3.01, 11.67, 33.59], [6.35, 11.67, 31.3], [1.34, 10.07, 31.3], [1.36, 10.07, 29.05], [6.35, 11.66, 29.05], [6.35, 11.69, 26.94], [1.26, 10.08, 26.78], [1.34, 6.88, 38.04], [6.36, 5.28, 38.23], [6.35, 8.47, 35.86], [1.34, 6.88, 35.89], [1.34, 6.88, 33.59], [3.01, 8.48, 33.59], [6.35, 8.48, 31.3], [1.34, 6.88, 31.3], [1.36, 6.89, 29.05], [6.35, 8.48, 28.99], [6.35, 8.47, 26.85], [1.34, 6.88, 26.68], [1.34, 3.68, 38.04], [6.36, 2.09, 38.23], [6.35, 5.28, 35.86], [1.34, 3.68, 35.89], [1.34, 3.68, 33.59], [3.01, 5.28, 33.59], [6.35, 5.28, 31.3], [1.34, 3.68, 31.3], [1.36, 3.67, 29.04], [6.35, 5.28, 29.03], [6.36, 5.3, 26.91], [1.3, 3.7, 26.73]], "largest_force_eV_per_A": 0.051}, "notes_on_the_results": {"warnings": ["The Fermi level has reached r²SCAN's own conduction band, whose carriers hold it back, so the barriers are less sure. The edges are read just behind the relaxed atoms."]}, "run_times": ["structure search with the learned potential PET-MAD and D3 (180 atoms): 254 s on 16 vCPUs (AMD EPYC).", "r²SCAN+rVV10 potentials and edges of a bulk crystal in our DFT code (10 atoms): 7 s on 16 vCPUs (AMD EPYC).", "HSE06 band edges of a bulk crystal in our DFT code (10 atoms): 14 s on 16 vCPUs (AMD EPYC).", "r²SCAN+rVV10 relaxation of a slab in our DFT code, 3 runs (60 to 180 atoms): 108 to 1,534 s each on 16 vCPUs (Intel Xeon).", "r²SCAN+rVV10 single point of a slab in our DFT code, 3 runs (60 to 180 atoms): 88 to 487 s each on 16 vCPUs (Intel Xeon)."]}